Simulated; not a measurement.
{"series": "On bare wurtzite ZnO(10-10), a reagent hands one Cl to one Zn atom, while the rest of it bonds to an O atom", "what_changes": "the reagent", "about": "These values are gathered from the members' own records, and the series may have further members that aren't given here. A pair of members is compared in the methods that have both. The methods disagree on it if two put it in opposite orders, each by more than any stated margin, and it's otherwise too close to tell if one is within that margin. Signs are counted likewise. A percentage is null where the mean size is within the margin. Agreement between methods doesn't show that they're right.", "quantities": [{"quantity": "the barrier from the lowest earlier minimum on the surface to the saddle, in eV", "methods_and_checks": ["A model of a step in thermal atomic layer etching. Materials and reagents are varied systematically, so this pair needn't be a known or workable etch. A star marks what is bound to the surface. Each gas is the one written molecule, though some would condense or form dimers, as those of Al and Ga do strongly. Plane-wave PAW DFT on slabs in the DFT code, with no zero-point terms. A learned potential proposed the structures, r²SCAN+rVV10 converged them, and any other method is a single point on those. This sort of step hasn't been checked against measurements on surfaces. RPBE has no dispersion term, so can put a state that dispersion binds, as it does a large adsorbed molecule, far too high. The methods' agreement is therefore also counted without it. A search with twice the effort and another seed led DFT to a highest saddle or a product over 0.1 eV lower in 8 of 28 repeated cases (by up to 1.19 eV), and to another sort of outcome in 3. On bare oxides alone, it found a lower one in 4 of 7. Products in which the halogen has also taken the site of one of the surface's O weren't sought, so the series leave out the few that turned up. "], "members": [{"member": "CCl₄", "note": "O* + CCl₄ → O–CCl₃* + Cl*. C goes to a bridging O of the same Zn atom. Other bonds have also changed by the path's end. Its own record lists a doubt.", "r²SCAN+rVV10": 0.8, "HSE06-D3(BJ)": 1.11, "rev-vdW-DF2": 0.74, "RPBE": 0.75}, {"member": "CH₃COCl", "note": "O* + CH₃COCl → O–CO(CH₃)* + Cl*. C goes to a bridging O that isn't bonded to that Zn atom. A path with no barrier was found."}, {"member": "COCl₂", "note": "O* + COCl₂ → O–COCl* + Cl*. C goes to a bridging O of the same Zn atom.", "r²SCAN+rVV10": 0.06, "HSE06-D3(BJ)": 0.09, "rev-vdW-DF2": 0.05, "RPBE": 0.18, "ωB97M-V": 0.11}, {"member": "NbCl₅", "note": "O* + NbCl₅ → O–NbCl₄* + Cl*. Nb goes to a bridging O that isn't bonded to that Zn atom. The Nb–O bond is already made at the path's start, and its forming may have a barrier.", "r²SCAN+rVV10": 0.19, "HSE06-D3(BJ)": 0.18, "rev-vdW-DF2": 0.2, "RPBE": 0.08, "ωB97M-V": 0.16}, {"member": "PCl₃", "note": "O* + PCl₃ → O–PCl₂* + Cl*. P goes to a bridging O of the same Zn atom. A path with no barrier was found."}, {"member": "POCl₃", "note": "O* + POCl₃ → O–POCl₂* + Cl*. P goes to a bridging O of the same Zn atom.", "r²SCAN+rVV10": 0.21, "HSE06-D3(BJ)": 0.2, "rev-vdW-DF2": 0.2, "RPBE": 0.44, "ωB97M-V": 0.19}, {"member": "SOCl₂", "note": "O* + SOCl₂ → O–SOCl* + Cl*. S goes to a bridging O of the same Zn atom. The S–O bond forms before the path's start. Any barrier on the way into that adduct is unknown. A path with no barrier was found."}, {"member": "SO₂Cl₂", "note": "O* + SO₂Cl₂ → O–SO₂Cl* + Cl*. S goes to a bridging O of the same Zn atom.", "r²SCAN+rVV10": 0.43, "HSE06-D3(BJ)": 0.49, "rev-vdW-DF2": 0.37, "RPBE": 0.58}], "agreement": {"margin": 0.03, "all methods but RPBE": {"on_each_member's_sign": {"agree": 5, "disagree": 0}, "on_each_pair's_order": {"agree": 9, "disagree": 0, "too_close_to_tell": 1}}, "all methods": {"on_each_member's_sign": {"agree": 5, "disagree": 0}, "on_each_pair's_order": {"agree": 8, "disagree": 1, "too_close_to_tell": 1}}, "HSE06-D3(BJ) against r²SCAN+rVV10": {"on_each_member's_sign": {"agree": 5, "disagree": 0}, "on_each_pair's_order": {"agree": 9, "disagree": 0, "too_close_to_tell": 1}, "mean_difference": 0.076, "mean_absolute_difference_as_percent_of_the_mean_size": 24.9, "mean_absolute_difference_in_changes_between_members_as_percent_of_their_mean_size": 41.3}, "rev-vdW-DF2 against r²SCAN+rVV10": {"on_each_member's_sign": {"agree": 5, "disagree": 0}, "on_each_pair's_order": {"agree": 9, "disagree": 0, "too_close_to_tell": 1}, "mean_difference": -0.026, "mean_absolute_difference_as_percent_of_the_mean_size": 8.9, "mean_absolute_difference_in_changes_between_members_as_percent_of_their_mean_size": 11.0}, "ωB97M-V against r²SCAN+rVV10": {"on_each_member's_sign": {"agree": 3, "disagree": 0}, "on_each_pair's_order": {"agree": 2, "disagree": 0, "too_close_to_tell": 1}, "mean_difference": 0.0, "mean_absolute_difference_as_percent_of_the_mean_size": 21.7, "mean_absolute_difference_in_changes_between_members_as_percent_of_their_mean_size": 53.3}, "RPBE against r²SCAN+rVV10": {"on_each_member's_sign": {"agree": 5, "disagree": 0}, "on_each_pair's_order": {"agree": 8, "disagree": 1, "too_close_to_tell": 1}, "mean_difference": 0.068, "mean_absolute_difference_as_percent_of_the_mean_size": 39.1, "mean_absolute_difference_in_changes_between_members_as_percent_of_their_mean_size": 51.2}}}, {"quantity": "the largest rise on the whole way from the reactants to the products, any desorption included, in eV", "methods_and_checks": ["A model of a step in thermal atomic layer etching. Materials and reagents are varied systematically, so this pair needn't be a known or workable etch. A star marks what is bound to the surface. Each gas is the one written molecule, though some would condense or form dimers, as those of Al and Ga do strongly. Plane-wave PAW DFT on slabs in the DFT code, with no zero-point terms. A learned potential proposed the structures, r²SCAN+rVV10 converged them, and any other method is a single point on those. This sort of step hasn't been checked against measurements on surfaces. RPBE has no dispersion term, so can put a state that dispersion binds, as it does a large adsorbed molecule, far too high. The methods' agreement is therefore also counted without it. A search with twice the effort and another seed led DFT to a highest saddle or a product over 0.1 eV lower in 8 of 28 repeated cases (by up to 1.19 eV), and to another sort of outcome in 3. On bare oxides alone, it found a lower one in 4 of 7. Products in which the halogen has also taken the site of one of the surface's O weren't sought, so the series leave out the few that turned up. "], "members": [{"member": "CCl₄", "note": "O* + CCl₄ → O–CCl₃* + Cl*. C goes to a bridging O of the same Zn atom. Other bonds have also changed by the path's end. Its own record lists a doubt.", "r²SCAN+rVV10": 0.8, "HSE06-D3(BJ)": 1.11, "rev-vdW-DF2": 0.74, "RPBE": 0.92}, {"member": "CH₃COCl", "note": "O* + CH₃COCl → O–CO(CH₃)* + Cl*. C goes to a bridging O that isn't bonded to that Zn atom. A path with no barrier was found. The rise from the adsorbed complex is unknown."}, {"member": "COCl₂", "note": "O* + COCl₂ → O–COCl* + Cl*. C goes to a bridging O of the same Zn atom.", "r²SCAN+rVV10": 0.06, "HSE06-D3(BJ)": 0.09, "rev-vdW-DF2": 0.05, "RPBE": 0.29, "ωB97M-V": 0.11}, {"member": "NbCl₅", "note": "O* + NbCl₅ → O–NbCl₄* + Cl*. Nb goes to a bridging O that isn't bonded to that Zn atom. The Nb–O bond is already made at the path's start, and its forming may have a barrier.", "r²SCAN+rVV10": 0.19, "HSE06-D3(BJ)": 0.18, "rev-vdW-DF2": 0.2, "RPBE": 0.08, "ωB97M-V": 0.16}, {"member": "PCl₃", "note": "O* + PCl₃ → O–PCl₂* + Cl*. P goes to a bridging O of the same Zn atom. No saddle was found on its path. Its own record lists a doubt.", "r²SCAN+rVV10": 0.0}, {"member": "POCl₃", "note": "O* + POCl₃ → O–POCl₂* + Cl*. P goes to a bridging O of the same Zn atom.", "r²SCAN+rVV10": 0.21, "HSE06-D3(BJ)": 0.2, "rev-vdW-DF2": 0.2, "RPBE": 0.44, "ωB97M-V": 0.19}, {"member": "SOCl₂", "note": "O* + SOCl₂ → O–SOCl* + Cl*. S goes to a bridging O of the same Zn atom. The S–O bond forms before the path's start. Any barrier on the way into that adduct is unknown. No saddle was found on its path.", "r²SCAN+rVV10": 0.0}, {"member": "SO₂Cl₂", "note": "O* + SO₂Cl₂ → O–SO₂Cl* + Cl*. S goes to a bridging O of the same Zn atom.", "r²SCAN+rVV10": 0.43, "HSE06-D3(BJ)": 0.49, "rev-vdW-DF2": 0.37, "RPBE": 0.75}], "agreement": {"margin": 0.03, "all methods but RPBE": {"on_each_member's_sign": {"agree": 5, "disagree": 0}, "on_each_pair's_order": {"agree": 9, "disagree": 0, "too_close_to_tell": 1}}, "all methods": {"on_each_member's_sign": {"agree": 5, "disagree": 0}, "on_each_pair's_order": {"agree": 8, "disagree": 1, "too_close_to_tell": 1}}, "HSE06-D3(BJ) against r²SCAN+rVV10": {"on_each_member's_sign": {"agree": 5, "disagree": 0}, "on_each_pair's_order": {"agree": 9, "disagree": 0, "too_close_to_tell": 1}, "mean_difference": 0.076, "mean_absolute_difference_as_percent_of_the_mean_size": 24.9, "mean_absolute_difference_in_changes_between_members_as_percent_of_their_mean_size": 41.3}, "rev-vdW-DF2 against r²SCAN+rVV10": {"on_each_member's_sign": {"agree": 5, "disagree": 0}, "on_each_pair's_order": {"agree": 9, "disagree": 0, "too_close_to_tell": 1}, "mean_difference": -0.026, "mean_absolute_difference_as_percent_of_the_mean_size": 8.9, "mean_absolute_difference_in_changes_between_members_as_percent_of_their_mean_size": 11.0}, "ωB97M-V against r²SCAN+rVV10": {"on_each_member's_sign": {"agree": 3, "disagree": 0}, "on_each_pair's_order": {"agree": 2, "disagree": 0, "too_close_to_tell": 1}, "mean_difference": 0.0, "mean_absolute_difference_as_percent_of_the_mean_size": 21.7, "mean_absolute_difference_in_changes_between_members_as_percent_of_their_mean_size": 53.3}, "RPBE against r²SCAN+rVV10": {"on_each_member's_sign": {"agree": 5, "disagree": 0}, "on_each_pair's_order": {"agree": 8, "disagree": 1, "too_close_to_tell": 1}, "mean_difference": 0.158, "mean_absolute_difference_as_percent_of_the_mean_size": 59.8, "mean_absolute_difference_in_changes_between_members_as_percent_of_their_mean_size": 56.4}}}, {"quantity": "the saddle's energy from the gas, in eV", "methods_and_checks": ["A model of a step in thermal atomic layer etching. Materials and reagents are varied systematically, so this pair needn't be a known or workable etch. A star marks what is bound to the surface. Each gas is the one written molecule, though some would condense or form dimers, as those of Al and Ga do strongly. Plane-wave PAW DFT on slabs in the DFT code, with no zero-point terms. A learned potential proposed the structures, r²SCAN+rVV10 converged them, and any other method is a single point on those. This sort of step hasn't been checked against measurements on surfaces. RPBE has no dispersion term, so can put a state that dispersion binds, as it does a large adsorbed molecule, far too high. The methods' agreement is therefore also counted without it. A search with twice the effort and another seed led DFT to a highest saddle or a product over 0.1 eV lower in 8 of 28 repeated cases (by up to 1.19 eV), and to another sort of outcome in 3. On bare oxides alone, it found a lower one in 4 of 7. Products in which the halogen has also taken the site of one of the surface's O weren't sought, so the series leave out the few that turned up. "], "members": [{"member": "CCl₄", "note": "O* + CCl₄ → O–CCl₃* + Cl*. C goes to a bridging O of the same Zn atom. Other bonds have also changed by the path's end. Its own record lists a doubt.", "r²SCAN+rVV10": -0.02, "HSE06-D3(BJ)": 0.32, "rev-vdW-DF2": 0.09, "RPBE": 0.92}, {"member": "CH₃COCl", "note": "O* + CH₃COCl → O–CO(CH₃)* + Cl*. C goes to a bridging O that isn't bonded to that Zn atom. A path with no barrier was found."}, {"member": "COCl₂", "note": "O* + COCl₂ → O–COCl* + Cl*. C goes to a bridging O of the same Zn atom.", "r²SCAN+rVV10": -0.78, "HSE06-D3(BJ)": -0.7, "rev-vdW-DF2": -0.58, "RPBE": 0.29, "ωB97M-V": -0.72}, {"member": "NbCl₅", "note": "O* + NbCl₅ → O–NbCl₄* + Cl*. Nb goes to a bridging O that isn't bonded to that Zn atom. The Nb–O bond is already made at the path's start, and its forming may have a barrier.", "r²SCAN+rVV10": -3.72, "HSE06-D3(BJ)": -3.95, "rev-vdW-DF2": -3.14, "RPBE": -1.68, "ωB97M-V": -3.97}, {"member": "PCl₃", "note": "O* + PCl₃ → O–PCl₂* + Cl*. P goes to a bridging O of the same Zn atom. A path with no barrier was found."}, {"member": "POCl₃", "note": "O* + POCl₃ → O–POCl₂* + Cl*. P goes to a bridging O of the same Zn atom.", "r²SCAN+rVV10": -0.89, "HSE06-D3(BJ)": -0.94, "rev-vdW-DF2": -0.67, "RPBE": 0.39, "ωB97M-V": -0.93}, {"member": "SOCl₂", "note": "O* + SOCl₂ → O–SOCl* + Cl*. S goes to a bridging O of the same Zn atom. The S–O bond forms before the path's start. Any barrier on the way into that adduct is unknown. A path with no barrier was found."}, {"member": "SO₂Cl₂", "note": "O* + SO₂Cl₂ → O–SO₂Cl* + Cl*. S goes to a bridging O of the same Zn atom.", "r²SCAN+rVV10": -0.38, "HSE06-D3(BJ)": -0.3, "rev-vdW-DF2": -0.21, "RPBE": 0.75}], "agreement": {"margin": 0.03, "all methods but RPBE": {"on_each_member's_sign": {"agree": 4, "disagree": 0, "too_close_to_tell": 1}, "on_each_pair's_order": {"agree": 10, "disagree": 0}}, "all methods": {"on_each_member's_sign": {"agree": 1, "disagree": 3, "too_close_to_tell": 1}, "on_each_pair's_order": {"agree": 9, "disagree": 1}}, "HSE06-D3(BJ) against r²SCAN+rVV10": {"on_each_member's_sign": {"agree": 4, "disagree": 0, "too_close_to_tell": 1}, "on_each_pair's_order": {"agree": 10, "disagree": 0}, "mean_difference": 0.044, "mean_absolute_difference_as_percent_of_the_mean_size": 13.5, "mean_absolute_difference_in_changes_between_members_as_percent_of_their_mean_size": 16.1}, "rev-vdW-DF2 against r²SCAN+rVV10": {"on_each_member's_sign": {"agree": 4, "disagree": 0, "too_close_to_tell": 1}, "on_each_pair's_order": {"agree": 10, "disagree": 0}, "mean_difference": 0.256, "mean_absolute_difference_as_percent_of_the_mean_size": 22.1, "mean_absolute_difference_in_changes_between_members_as_percent_of_their_mean_size": 12.5}, "ωB97M-V against r²SCAN+rVV10": {"on_each_member's_sign": {"agree": 3, "disagree": 0}, "on_each_pair's_order": {"agree": 3, "disagree": 0}, "mean_difference": -0.0767, "mean_absolute_difference_as_percent_of_the_mean_size": 6.5, "mean_absolute_difference_in_changes_between_members_as_percent_of_their_mean_size": 10.5}, "RPBE against r²SCAN+rVV10": {"on_each_member's_sign": {"agree": 1, "disagree": 3, "too_close_to_tell": 1}, "on_each_pair's_order": {"agree": 9, "disagree": 1}, "mean_difference": 1.29, "mean_absolute_difference_as_percent_of_the_mean_size": 111.6, "mean_absolute_difference_in_changes_between_members_as_percent_of_their_mean_size": 30.5}}}, {"quantity": "the adsorption energy, in eV", "methods_and_checks": ["A model of a step in thermal atomic layer etching. Materials and reagents are varied systematically, so this pair needn't be a known or workable etch. A star marks what is bound to the surface. Each gas is the one written molecule, though some would condense or form dimers, as those of Al and Ga do strongly. Plane-wave PAW DFT on slabs in the DFT code, with no zero-point terms. A learned potential proposed the structures, r²SCAN+rVV10 converged them, and any other method is a single point on those. This sort of step hasn't been checked against measurements on surfaces. RPBE has no dispersion term, so can put a state that dispersion binds, as it does a large adsorbed molecule, far too high. The methods' agreement is therefore also counted without it. A search with twice the effort and another seed led DFT to a highest saddle or a product over 0.1 eV lower in 8 of 28 repeated cases (by up to 1.19 eV), and to another sort of outcome in 3. On bare oxides alone, it found a lower one in 4 of 7. Products in which the halogen has also taken the site of one of the surface's O weren't sought, so the series leave out the few that turned up. "], "members": [{"member": "CCl₄", "note": "O* + CCl₄ → O–CCl₃* + Cl*. Its own record lists a doubt.", "r²SCAN+rVV10": -0.82, "HSE06-D3(BJ)": -0.79, "rev-vdW-DF2": -0.65, "RPBE": 0.17}, {"member": "CH₃COCl", "note": "O* + CH₃COCl → O–CO(CH₃)* + Cl*.", "r²SCAN+rVV10": -1.02, "HSE06-D3(BJ)": -0.91, "rev-vdW-DF2": -0.78, "RPBE": 0.05, "ωB97M-V": -0.97}, {"member": "COCl₂", "note": "O* + COCl₂ → O–COCl* + Cl*.", "r²SCAN+rVV10": -0.83, "HSE06-D3(BJ)": -0.78, "rev-vdW-DF2": -0.64, "RPBE": 0.11, "ωB97M-V": -0.83}, {"member": "NbCl₅", "note": "O* + NbCl₅ → O–NbCl₄* + Cl*. The gas is bound as an adduct, by its Nb to the surface's O.", "r²SCAN+rVV10": -3.91, "HSE06-D3(BJ)": -4.13, "rev-vdW-DF2": -3.33, "RPBE": -1.76, "ωB97M-V": -4.13}, {"member": "POCl₃", "note": "O* + POCl₃ → O–POCl₂* + Cl*.", "r²SCAN+rVV10": -1.09, "HSE06-D3(BJ)": -1.15, "rev-vdW-DF2": -0.87, "RPBE": -0.06, "ωB97M-V": -1.13}, {"member": "SOCl₂", "note": "O* + SOCl₂ → O–SOCl* + Cl*. The gas is bound as an adduct, by its S to the surface's O.", "r²SCAN+rVV10": -1.06, "HSE06-D3(BJ)": -0.98, "rev-vdW-DF2": -0.88, "RPBE": 0.02}, {"member": "SO₂Cl₂", "note": "O* + SO₂Cl₂ → O–SO₂Cl* + Cl*.", "r²SCAN+rVV10": -0.81, "HSE06-D3(BJ)": -0.79, "rev-vdW-DF2": -0.58, "RPBE": 0.17}], "agreement": {"margin": 0.03, "all methods but RPBE": {"on_each_member's_sign": {"agree": 7, "disagree": 0}, "on_each_pair's_order": {"agree": 17, "disagree": 0, "too_close_to_tell": 4}}, "all methods": {"on_each_member's_sign": {"agree": 2, "disagree": 4, "too_close_to_tell": 1}, "on_each_pair's_order": {"agree": 16, "disagree": 0, "too_close_to_tell": 5}}, "HSE06-D3(BJ) against r²SCAN+rVV10": {"on_each_member's_sign": {"agree": 7, "disagree": 0}, "on_each_pair's_order": {"agree": 17, "disagree": 0, "too_close_to_tell": 4}, "mean_difference": 0.00143, "mean_absolute_difference_as_percent_of_the_mean_size": 6.0, "mean_absolute_difference_in_changes_between_members_as_percent_of_their_mean_size": 12.9}, "rev-vdW-DF2 against r²SCAN+rVV10": {"on_each_member's_sign": {"agree": 7, "disagree": 0}, "on_each_pair's_order": {"agree": 17, "disagree": 0, "too_close_to_tell": 4}, "mean_difference": 0.259, "mean_absolute_difference_as_percent_of_the_mean_size": 19.0, "mean_absolute_difference_in_changes_between_members_as_percent_of_their_mean_size": 13.8}, "ωB97M-V against r²SCAN+rVV10": {"on_each_member's_sign": {"agree": 4, "disagree": 0}, "on_each_pair's_order": {"agree": 6, "disagree": 0}, "mean_difference": -0.0525, "mean_absolute_difference_as_percent_of_the_mean_size": 4.5, "mean_absolute_difference_in_changes_between_members_as_percent_of_their_mean_size": 9.1}, "RPBE against r²SCAN+rVV10": {"on_each_member's_sign": {"agree": 2, "disagree": 4, "too_close_to_tell": 1}, "on_each_pair's_order": {"agree": 16, "disagree": 0, "too_close_to_tell": 5}, "mean_difference": 1.18, "mean_absolute_difference_as_percent_of_the_mean_size": 86.4, "mean_absolute_difference_in_changes_between_members_as_percent_of_their_mean_size": 38.8}}}, {"quantity": "the reaction energy, in eV", "methods_and_checks": ["A model of a step in thermal atomic layer etching. Materials and reagents are varied systematically, so this pair needn't be a known or workable etch. A star marks what is bound to the surface. Each gas is the one written molecule, though some would condense or form dimers, as those of Al and Ga do strongly. Plane-wave PAW DFT on slabs in the DFT code, with no zero-point terms. A learned potential proposed the structures, r²SCAN+rVV10 converged them, and any other method is a single point on those. This sort of step hasn't been checked against measurements on surfaces. RPBE has no dispersion term, so can put a state that dispersion binds, as it does a large adsorbed molecule, far too high. The methods' agreement is therefore also counted without it. A search with twice the effort and another seed led DFT to a highest saddle or a product over 0.1 eV lower in 8 of 28 repeated cases (by up to 1.19 eV), and to another sort of outcome in 3. On bare oxides alone, it found a lower one in 4 of 7. Products in which the halogen has also taken the site of one of the surface's O weren't sought, so the series leave out the few that turned up. "], "members": [{"member": "CCl₄", "note": "O* + CCl₄ → O–CCl₃* + Cl*. Other bonds changed too, so its value isn't this step's."}, {"member": "CH₃COCl", "note": "O* + CH₃COCl → O–CO(CH₃)* + Cl*. It's to the lowest product that was found, and not the path's own.", "r²SCAN+rVV10": -3.07, "HSE06-D3(BJ)": -3.11, "rev-vdW-DF2": -2.71, "RPBE": -1.89, "ωB97M-V": -3.24}, {"member": "COCl₂", "note": "O* + COCl₂ → O–COCl* + Cl*.", "r²SCAN+rVV10": -3.1, "HSE06-D3(BJ)": -3.14, "rev-vdW-DF2": -2.72, "RPBE": -1.97, "ωB97M-V": -3.25}, {"member": "NbCl₅", "note": "O* + NbCl₅ → O–NbCl₄* + Cl*. It's to the lowest product that was found, and not the path's own.", "r²SCAN+rVV10": -4.13, "HSE06-D3(BJ)": -4.36, "rev-vdW-DF2": -3.6, "RPBE": -2.23, "ωB97M-V": -4.36}, {"member": "PCl₃", "note": "O* + PCl₃ → O–PCl₂* + Cl*. Its own record lists a doubt.", "r²SCAN+rVV10": -2.97, "HSE06-D3(BJ)": -3.07, "rev-vdW-DF2": -2.6, "RPBE": -1.59, "ωB97M-V": -3.1}, {"member": "POCl₃", "note": "O* + POCl₃ → O–POCl₂* + Cl*.", "r²SCAN+rVV10": -3.49, "HSE06-D3(BJ)": -3.67, "rev-vdW-DF2": -3.02, "RPBE": -2.02, "ωB97M-V": -3.72}, {"member": "SOCl₂", "note": "O* + SOCl₂ → O–SOCl* + Cl*. It's to the lowest product that was found, and not the path's own.", "r²SCAN+rVV10": -3.11, "HSE06-D3(BJ)": -3.2, "rev-vdW-DF2": -2.68, "RPBE": -1.84}, {"member": "SO₂Cl₂", "note": "O* + SO₂Cl₂ → O–SO₂Cl* + Cl*.", "r²SCAN+rVV10": -3.12, "HSE06-D3(BJ)": -3.3, "rev-vdW-DF2": -2.63, "RPBE": -1.76}], "agreement": {"margin": 0.03, "all methods but RPBE": {"on_each_member's_sign": {"agree": 7, "disagree": 0}, "on_each_pair's_order": {"agree": 14, "disagree": 4, "too_close_to_tell": 3}}, "all methods": {"on_each_member's_sign": {"agree": 7, "disagree": 0}, "on_each_pair's_order": {"agree": 14, "disagree": 5, "too_close_to_tell": 2}}, "HSE06-D3(BJ) against r²SCAN+rVV10": {"on_each_member's_sign": {"agree": 7, "disagree": 0}, "on_each_pair's_order": {"agree": 17, "disagree": 0, "too_close_to_tell": 4}, "mean_difference": -0.123, "mean_absolute_difference_as_percent_of_the_mean_size": 3.7, "mean_absolute_difference_in_changes_between_members_as_percent_of_their_mean_size": 21.7}, "rev-vdW-DF2 against r²SCAN+rVV10": {"on_each_member's_sign": {"agree": 7, "disagree": 0}, "on_each_pair's_order": {"agree": 14, "disagree": 1, "too_close_to_tell": 6}, "mean_difference": 0.433, "mean_absolute_difference_as_percent_of_the_mean_size": 13.2, "mean_absolute_difference_in_changes_between_members_as_percent_of_their_mean_size": 19.4}, "ωB97M-V against r²SCAN+rVV10": {"on_each_member's_sign": {"agree": 5, "disagree": 0}, "on_each_pair's_order": {"agree": 9, "disagree": 0, "too_close_to_tell": 1}, "mean_difference": -0.182, "mean_absolute_difference_as_percent_of_the_mean_size": 5.4, "mean_absolute_difference_in_changes_between_members_as_percent_of_their_mean_size": 10.2}, "RPBE against r²SCAN+rVV10": {"on_each_member's_sign": {"agree": 7, "disagree": 0}, "on_each_pair's_order": {"agree": 15, "disagree": 2, "too_close_to_tell": 4}, "mean_difference": 1.38, "mean_absolute_difference_as_percent_of_the_mean_size": 42.1, "mean_absolute_difference_in_changes_between_members_as_percent_of_their_mean_size": 69.1}}}]}